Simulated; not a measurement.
{"series": "Paramagnetic Os on a cation's site, where that cation's formal charge and the defect's charge add to +1, with S = 3/2", "what_changes": "the host or the site, and with them perhaps the atom that holds the spin", "about": "These values are gathered from the members' own records, and the series may have further members that aren't given here. A pair of members is compared in the methods that have both. The methods disagree on it if two put it in opposite orders, each by more than any stated margin, and it's otherwise too close to tell if one is within that margin. Signs are counted likewise. A percentage is null where the mean size is within the margin. Agreement between methods doesn't show that they're right.", "quantities": [{"quantity": "the isotropic hyperfine coupling of ¹⁸⁹Os, in MHz", "methods_and_checks": ["These are calculated by DFT in VASP, in HSE06, a dielectric-dependent PBE0, r²SCAN and PBEsol, all at HSE06's static structure, with no spin–orbit coupling. Even in the hybrids, a small isotropic part can be off by tens of per cent or more for that reason, as each record's tests on radicals show. Each cell has one k-point. For the same spin density a coupling goes as 1/S. Against measured couplings, HSE06's median error in size was 7% for nuclei other than transition-metal guests' own, which passed our check, and 39% for those, which missed it: d³ and d⁵ ions were too small, and the d⁷ and d⁸ ions of Co, Ni and Cu too large."], "members": [{"member": "Os_Al(-2) in wurtzite AlN", "note": "the PAW file's error in its metal's a is large", "HSE06": -15.9, "DD-PBE0": -40.3, "PBEsol": 48.6}, {"member": "Os_Ga(-2) in zinc-blende GaP", "note": "the PAW file's error in its metal's a is large", "HSE06": -115.0, "DD-PBE0": -97.4, "PBEsol": -44.7}], "agreement": {"margin": 1.0, "all methods": {"on_each_member's_sign": {"agree": 1, "disagree": 1}, "on_each_pair's_order": {"agree": 1, "disagree": 0}}, "DD-PBE0 against HSE06": {"on_each_member's_sign": {"agree": 2, "disagree": 0}, "on_each_pair's_order": {"agree": 1, "disagree": 0}, "mean_difference": -3.4, "mean_absolute_difference_as_percent_of_the_mean_size": 32.1, "mean_absolute_difference_in_changes_between_members_as_percent_of_their_mean_size": 42.4}, "PBEsol against HSE06": {"on_each_member's_sign": {"agree": 1, "disagree": 1}, "on_each_pair's_order": {"agree": 1, "disagree": 0}, "mean_difference": 67.4, "mean_absolute_difference_as_percent_of_the_mean_size": 103.0, "mean_absolute_difference_in_changes_between_members_as_percent_of_their_mean_size": 5.9}}}, {"quantity": "the net spin in the space that is nearer to the guest than to any other atom, in electrons", "methods_and_checks": ["These are calculated by DFT in VASP, in HSE06, a dielectric-dependent PBE0, r²SCAN and PBEsol, all at HSE06's static structure, with no spin–orbit coupling. Even in the hybrids, a small isotropic part can be off by tens of per cent or more for that reason, as each record's tests on radicals show. Each cell has one k-point. For the same spin density a coupling goes as 1/S. Against measured couplings, HSE06's median error in size was 7% for nuclei other than transition-metal guests' own, which passed our check, and 39% for those, which missed it: d³ and d⁵ ions were too small, and the d⁷ and d⁸ ions of Co, Ni and Cu too large."], "members": [{"member": "Os_Al(-2) in wurtzite AlN", "note": "the PAW file's error in its metal's a is large", "HSE06": 1.983, "DD-PBE0": 1.974, "r²SCAN": 1.922, "PBEsol": 1.781}, {"member": "Os_Ga(-2) in zinc-blende GaP", "note": "the PAW file's error in its metal's a is large", "HSE06": 1.472, "DD-PBE0": 1.33, "r²SCAN": 1.357, "PBEsol": 1.142}], "agreement": {"margin": 0.02, "all methods": {"on_each_member's_sign": {"agree": 2, "disagree": 0}, "on_each_pair's_order": {"agree": 1, "disagree": 0}}, "DD-PBE0 against HSE06": {"on_each_member's_sign": {"agree": 2, "disagree": 0}, "on_each_pair's_order": {"agree": 1, "disagree": 0}, "mean_difference": -0.0755, "mean_absolute_difference_as_percent_of_the_mean_size": 4.4, "mean_absolute_difference_in_changes_between_members_as_percent_of_their_mean_size": 26.0}, "r²SCAN against HSE06": {"on_each_member's_sign": {"agree": 2, "disagree": 0}, "on_each_pair's_order": {"agree": 1, "disagree": 0}, "mean_difference": -0.088, "mean_absolute_difference_as_percent_of_the_mean_size": 5.1, "mean_absolute_difference_in_changes_between_members_as_percent_of_their_mean_size": 10.6}, "PBEsol against HSE06": {"on_each_member's_sign": {"agree": 2, "disagree": 0}, "on_each_pair's_order": {"agree": 1, "disagree": 0}, "mean_difference": -0.266, "mean_absolute_difference_as_percent_of_the_mean_size": 15.4, "mean_absolute_difference_in_changes_between_members_as_percent_of_their_mean_size": 25.0}}}]}